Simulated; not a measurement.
{"formula": "Ba2GeSb2", "space_group": "P2_1/c", "property": "Bader charges", "method": {"name": "r²SCAN+rVV10, with Bader's analysis of the density", "program": "our DFT code", "known_error": "In our tests on over 100 crystals, our DFT code's and VASP's mean charges of an element differed by 0.01 e in the median, and by about 0.3 e at most, in perchlorates, where our DFT code's match a calculation with all the electrons."}, "notes": ["Sites are numbered by element in the order of the structure's list, and are given only where an element's atoms differ by 0.05 e or more.", "A Bader charge is not an oxidation state: in a salt it's usually smaller, and in an alloy it also counts how the atoms share the space.", "Our own script averages the atoms' charges, and gives any maximum of the density on a bond between two like atoms of a non-metal or metalloid to those atoms.", "The values leave out spin–orbit coupling."], "caution": "The crystal's structure or ground state is in some doubt; see the notes after the results.", "structure": {"cell": {"a": 9.227, "b": 10.134, "c": 8.077, "beta": 106.13}, "sites": [["Ba", "4e", 0.007, 0.1407, 0.2497], ["Ba", "4e", 0.4875, 0.1617, 0.1089], ["Ge", "4e", 0.3686, 0.5333, 0.9772], ["Sb", "4e", 0.2394, 0.0992, 0.6745], ["Sb", "4e", 0.2444, 0.6047, 0.6601]], "relaxed_in": "r²SCAN+rVV10", "starting_structure": "a guess, made by putting other elements into another crystal's structure, and relaxing or resizing it with learned potentials"}, "values": {"mean_charges_e": {"Ba": 1.29, "Ge": -0.3, "Sb": -1.14}, "charges_of_unlike_sites_e": {"Ba1": 1.32, "Ba2": 1.27}, "mean_basin_volumes_Å3": {"Ba": 29.8, "Ge": 26.4, "Sb": 47.7}}, "ground_state": {"method": "r²SCAN+rVV10", "program": "our DFT code", "energy_above_hull_meV_per_atom": 0, "magnetic_order": "none"}, "notes_on_the_results": {"notes": ["The remaining notes are on the crystal's structure and ground state.", "In r²SCAN+rVV10, a gap as narrow as this crystal's is often half the real one, or less."]}, "run_times": {"this_property": ["Our DFT code, r²SCAN+rVV10 single point with Bader charges (20 atoms, 60 k-points): 39 s on 16 vCPUs (AMD EPYC)."]}}